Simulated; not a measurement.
{"material": "amorphous Si₇₈Mg₁₄Y₈ oxynitride with 37% N", "family": "silicate, aluminate and oxynitride glasses", "design": {"Al": 0, "Mg": 14, "Sr": 0, "La": 0, "Y": 8, "Sc": 0, "Ta": 0, "Ti": 0, "nitrogen": 37}, "nominal_atomic_percent": {"Si": 30.76, "Mg": 5.52, "Y": 3.15, "O": 38.16, "N": 22.41}, "method": "One small cell of this glass, which a learned potential quenched from the melt. r²SCAN in the DFT code relaxed the atoms without spin, in a cell whose volume the potential had set, and HSE06 was run on the result. A gap lies between a cell's highest filled and lowest empty levels at Γ, so tail and defect states count. The formation energy is from the elements' crystals and O₂ and N₂ molecules, with no correction. The quench is many orders of magnitude faster than any real melt's, and the glass has no hydrogen or pores, so a deposited film may be denser or lighter. This composition may crystallise, unmix or lose nitrogen when it is really melted.", "check_against_measurements": "None of these values has been checked against measurements.", "atoms_in_the_cell": {"Mg": 5, "N": 18, "O": 31, "Si": 25, "Y": 2}, "shows_crystalline_order": false, "formation_energy_ev_per_atom": -2.199, "r2scan_gap_ev": 3.507, "hse06_gap_ev": 4.414, "relaxation": {"converged": true, "steps": 8, "energy_change_ev": -0.148, "largest_force_left_ev_per_angstrom": 0.015}, "structure_from_the_learned_potential": {"cubic_cell_side_angstrom": 10.029, "positions_angstrom": {"Mg": [[2.323, 7.327, 1.745], [6.58, 7.605, 3.332], [7.112, 3.88, 8.801], [2.509, 6.965, 8.015], [5.225, 5.664, 6.03]], "N": [[2.115, 2.439, 4.836], [5.561, 9.319, 3.951], [5.189, 1.197, 7.929], [5.003, 2.314, 5.069], [6.998, 4.282, 4.426], [7.991, 7.216, 7.854], [0.867, 5.896, 8.572], [3.462, 1.963, 0.229], [0.909, 3.834, 6.836], [9.98, 4.118, 3.594], [3.682, 9.032, 1.587], [8.557, 5.037, 9.723], [3.424, 2.731, 7.322], [1.922, 6.278, 3.472], [5.385, 3.089, 2.279], [9.164, 2.522, 5.329], [3.969, 7.287, 5.25], [9.034, 5.498, 5.976]], "O": [[7.605, 9.907, 8.007], [8.808, 2.583, 8.248], [0.697, 8.571, 1.562], [0.17, 8.905, 8.135], [0.551, 1.149, 7.058], [8.427, 7.661, 0.397], [0.321, 0.915, 9.72], [6.026, 3.824, 7.161], [1.531, 6.572, 6.231], [4.147, 5.893, 7.789], [3.596, 1.05, 3.051], [6.757, 6.843, 5.226], [0.968, 5.569, 1.218], [8.27, 8.848, 2.766], [3.444, 0.03, 5.454], [4.167, 4.577, 0.21], [5.545, 8.9, 6.667], [3.733, 7.068, 9.945], [9.273, 6.575, 2.745], [6.111, 2.766, 0.055], [3.21, 4.803, 5.523], [0.474, 3.381, 0.07], [5.917, 0.54, 1.547], [2.548, 0.199, 8.522], [5.442, 8.911, 9.313], [7.245, 1.891, 3.212], [8.708, 8.524, 5.926], [5.821, 7.425, 1.562], [6.245, 5.938, 9.361], [0.355, 1.24, 3.183], [8.251, 1.941, 0.858]], "Si": [[8.05, 6.897, 6.14], [4.785, 9.937, 2.578], [5.94, 9.723, 8.004], [6.693, 2.006, 1.535], [9.23, 7.949, 1.811], [4.812, 8.206, 0.615], [0.54, 5.557, 2.846], [7.838, 6.501, 9.42], [9.812, 2.568, 6.9], [8.609, 4.208, 4.783], [0.469, 5.485, 6.981], [4.605, 8.838, 5.299], [9.386, 2.274, 9.813], [0.949, 0.269, 8.331], [4.602, 3.106, 0.761], [3.605, 1.55, 8.624], [0.532, 2.562, 4.119], [3.531, 1.453, 4.647], [6.083, 3.033, 3.832], [2.646, 6.331, 4.972], [0.209, 5.023, 9.858], [4.625, 5.787, 9.301], [5.097, 2.549, 6.819], [2.44, 3.49, 6.181], [8.659, 8.739, 7.603]], "Y": [[8.413, 0.338, 4.21], [1.921, 0.573, 1.496]]}}, "structure_relaxed_by_dft": {"cubic_cell_side_angstrom": 10.029, "positions_angstrom": {"Mg": [[2.365, 7.302, 1.71], [6.614, 7.597, 3.324], [7.111, 3.857, 8.806], [2.546, 6.897, 7.914], [5.23, 5.631, 6.007]], "N": [[2.115, 2.44, 4.832], [5.59, 9.308, 3.957], [5.164, 1.195, 7.947], [4.998, 2.304, 5.077], [6.958, 4.288, 4.45], [7.968, 7.214, 7.876], [0.873, 5.919, 8.558], [3.434, 1.962, 0.235], [0.914, 3.85, 6.823], [9.971, 4.136, 3.616], [3.709, 9.045, 1.581], [8.571, 5.011, 9.711], [3.41, 2.727, 7.328], [1.957, 6.258, 3.436], [5.369, 3.09, 2.277], [9.137, 2.526, 5.334], [3.938, 7.301, 5.279], [8.998, 5.481, 6.012]], "O": [[7.604, 9.931, 7.993], [8.81, 2.598, 8.251], [0.734, 8.564, 1.532], [0.14, 8.922, 8.136], [0.571, 1.178, 7.072], [8.456, 7.643, 0.404], [0.302, 0.933, 9.73], [6.016, 3.8, 7.18], [1.502, 6.539, 6.185], [4.203, 5.885, 7.787], [3.613, 1.03, 3.068], [6.745, 6.848, 5.23], [0.963, 5.582, 1.204], [8.307, 8.858, 2.748], [3.46, 0.026, 5.471], [4.138, 4.562, 0.182], [5.561, 8.924, 6.663], [3.762, 7.057, 9.97], [9.297, 6.591, 2.753], [6.082, 2.745, 0.048], [3.221, 4.799, 5.51], [0.519, 3.395, 0.045], [5.933, 0.538, 1.546], [2.518, 0.191, 8.547], [5.474, 8.89, 9.305], [7.231, 1.911, 3.213], [8.683, 8.51, 5.939], [5.855, 7.455, 1.562], [6.253, 5.914, 9.406], [0.335, 1.26, 3.184], [8.252, 2.015, 0.872]], "Si": [[8.023, 6.886, 6.163], [4.815, 9.934, 2.583], [5.937, 9.734, 8.004], [6.677, 2.024, 1.532], [9.267, 7.949, 1.802], [4.834, 8.206, 0.614], [0.556, 5.554, 2.837], [7.835, 6.478, 9.448], [9.809, 2.585, 6.898], [8.58, 4.214, 4.784], [0.451, 5.494, 6.973], [4.616, 8.833, 5.305], [9.393, 2.31, 9.82], [0.921, 0.281, 8.349], [4.587, 3.11, 0.754], [3.586, 1.548, 8.627], [0.518, 2.574, 4.135], [3.521, 1.442, 4.66], [6.061, 3.041, 3.84], [2.646, 6.324, 4.946], [0.224, 5.035, 9.844], [4.644, 5.782, 9.309], [5.079, 2.542, 6.821], [2.444, 3.499, 6.177], [8.632, 8.735, 7.609]], "Y": [[8.31, 0.328, 4.192], [1.955, 0.567, 1.503]]}}, "run_times": ["a learned potential's quench at 7 K/ps in LAMMPS, 4 melts to a run, 4 runs (398 to 401 atoms): 3,577 to 3,680 s each on 4 vCPUs (AMD EPYC, Intel Xeon).", "a learned potential's quench of 6 small cells in LAMMPS (81 atoms): 284 s on 4 vCPUs (AMD EPYC).", "r²SCAN relaxation, 6 runs (76 to 84 atoms): 20 to 64 s each on 16 vCPUs (AMD EPYC, Intel Xeon).", "r²SCAN single point, 6 runs (76 to 84 atoms): 5 to 21 s each on 16 vCPUs (AMD EPYC, Intel Xeon).", "HSE06 single point, 6 runs (76 to 84 atoms): 13 to 29 s each on 16 vCPUs (AMD EPYC, Intel Xeon)."]}